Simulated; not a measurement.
{"formula": "KOsOF4", "space_group": "C2/m", "property": "orbital make-up of the electronic states", "method": {"name": "r²SCAN, with Löwdin's projections of the states", "program": "our DFT code", "known_error": "In our tests on 61 crystals, our DFT code and VASP agreed within 0.05 eV on a centre and 1 point on a share nine times in ten, but another choice of orbitals often changes a share by 10 to 60% of itself, and typically moves a centre by 0.1 eV, or by 0.3 for an early metal's d and 0.7 for a metal's p."}, "notes": ["Our DFT code projects the states on free atoms' orbitals, made orthogonal by Löwdin's method, and our own script averages over energy, so counts and shares are approximate.", "A shell's centre is the mean energy of the middle 80% of its filled states, over all its element's atoms, and its marks are the means around their 10% and 90% points. Its count includes its share of the bonds, so a formally empty shell has one too.", "What a shell has below the lowest energy that is counted, as in the 2s bands of N, O and F, is left out, so its count can be short.", "Energies are from the valence-band top, and states are counted down to −12 eV, or −17 for K 3p. A shell may have gaps between its marks, so its centre is a mean and needn't be a level. Weight in a distant band can pull a mark far out, and the centre too.", "The shares of the highest filled and the lowest empty state are means over any states that are degenerate with them. Those within 0.3 eV can differ, since a flatter band nearby can outweigh that state.", "The rest of the states lies in shells that aren't named, such as most elements' outer s, or in no orbital, as between the atoms. Most metals' empty p shells aren't projected on, so their neighbours' counts and shares take in part of that weight.", "These states are calculated without spin–orbit coupling, which would split Os 5d.", "The remaining notes are on the crystal's structure and ground state.", "With spin–orbit coupling a gap in r²SCAN is usually too narrow, so it needn't be nearer the real one than the gap without.", "The magnetic orders were compared without spin–orbit coupling, which is strong on Os, and can change which is lowest.", "r²SCAN can choose the wrong magnetic order, or give one to a crystal that really has none."], "caution": "The crystal's structure or ground state is in some doubt; see the notes after the results.", "values": {"filled_shells": {"K 3p": {"electrons_per_atom": 6.0, "centre_eV": -12.18, "lower_mark_eV": -12.3, "upper_mark_eV": -12.1}, "Os 5d": {"electrons_per_atom": 5.1, "centre_eV": -4.69, "lower_mark_eV": -7.6, "upper_mark_eV": -0.4}, "O 2p": {"electrons_per_atom": 4.8, "centre_eV": -4.54, "lower_mark_eV": -8.0, "upper_mark_eV": -2.0}, "F 2p": {"electrons_per_atom": 5.5, "centre_eV": -4.63, "lower_mark_eV": -6.9, "upper_mark_eV": -3.0}}, "shares_within_0.3_eV_of_the_valence_band_top_percent": {"Os 5d": 53, "O 2p": 31, "F 2p": 13, "the rest": 2}, "shares_within_0.3_eV_of_the_conduction_band_bottom_percent": {"Os 5d": 71, "F 2p": 22, "O 2p": 6, "the rest": 2}, "shares_of_the_highest_filled_state_percent": {"Os 5d": 50, "O 2p": 38, "F 2p": 10, "the rest": 2}, "shares_of_the_lowest_empty_state_percent": {"Os 5d": 73, "F 2p": 24, "the rest": 3}}, "structure": {"cell": {"a": 9.191, "b": 3.721, "c": 6.397, "beta": 114.44}, "sites": [["K", "2a", 0, 0, 0], ["Os", "2d", 0, 0.5, 0.5], ["O", "2c", 0, 0, 0.5], ["F", "4i", 0.3305, 0, 0.1965], ["F", "4i", 0.3642, 0, 0.6612]], "relaxed_in": "r²SCAN", "starting_structure": "a guess, made by putting other elements into another crystal's structure, and relaxing or resizing it with learned potentials"}, "ground_state": {"method": "r²SCAN", "program": "our DFT code", "energy_above_hull_meV_per_atom": 0, "magnetic_order": "antiferromagnetic"}, "notes_on_the_results": {"notes": ["The highest energy at which K 3p holds most of the states is −12.04 eV, and the next band begins 2.55 eV above that.", "The remaining notes are on the crystal's structure and ground state.", "Without a U, the gap in r²SCAN of a compound with moments on an open d shell can be several times too narrow."]}, "run_times": {"this_property": ["Our DFT code, r²SCAN single point with density of states (14 atoms, 120 k-points, 1,080-point k-mesh for the density of states, spin-polarised): 80 s on 16 vCPUs (Intel Xeon)."]}}